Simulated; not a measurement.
{"formula": "LaTiF7", "space_group": "P2_1/c", "property": "effective masses", "method": {"name": "r²SCAN without spin–orbit coupling or phonons, as the bare bands' conductivity masses, averaged over each edge's carriers at 300 K", "program": "The DFT code and BoltzTraP2 26.3.1"}, "notes": ["A carrier's mass is the harmonic mean over directions.", "The distance to the next band is the least at one k-point, among the states within 0.1 eV of the edge.", "A density-of-states mass gives the effective density of states at 300 K, and can lie under the conductivity mass where a band isn't parabolic.", "Values are capped at 50 mₑ. A heavier mass is only rough, and the interpolation's noise can make it far too light.", "Coordinates of k are in the reciprocal axes of the conventional cell.", "The remaining notes are on the crystal's structure and ground state.", "The gap of a halide in r²SCAN is typically 25 to 35% too narrow, by our tests."], "caution": "Some of these results are doubtful; see the notes after them.", "values": {"electron_mass_mₑ": 29, "electron_masses_by_direction_mₑ": {"along b": 14, "at 2° from c": 41, "at 2° from the normal to the bc plane": "over 50"}, "electron_density_of_states_mass_mₑ": 25, "effective_density_of_conduction_states_at_300_K_per_cm3": 3.2e+21, "conduction_bottom_at": "zone-boundary point k = (0.5, 0, 0)", "distance_to_the_next_conduction_band_eV": 0.0, "hole_mass_mₑ": 15, "hole_masses_by_direction_mₑ": {"along b": 5.3, "at 8° from c": "over 50", "at 8° from the normal to the bc plane": "over 50"}, "hole_density_of_states_mass_mₑ": 14, "effective_density_of_valence_states_at_300_K_per_cm3": 1.4e+21, "valence_top_at": "Γ", "distance_to_the_next_valence_band_eV": 0.0}, "structure": {"cell": {"a": 9.221, "b": 5.577, "c": 12.375, "beta": 118.7}, "sites": [["La", "4e", 0.1891, 0.2399, 0.2631], ["Ti", "4e", 0.2763, 0.7445, 0.0426], ["F", "4e", 0.039, 0.6167, 0.7259], ["F", "4e", 0.046, 0.7352, 0.9504], ["F", "4e", 0.2632, 0.5534, 0.163], ["F", "4e", 0.2692, 0.0152, 0.1287], ["F", "4e", 0.2875, 0.5616, 0.4241], ["F", "4e", 0.2851, 0.0332, 0.4598], ["F", "4e", 0.4932, 0.2359, 0.3655]], "relaxed_in": "r²SCAN", "starting_structure": "a guess, made by putting other elements into another crystal's structure, and relaxing or resizing it with learned potentials"}, "ground_state": {"method": "r²SCAN", "program": "dft", "energy_above_hull_meV_per_atom": 0, "magnetic_order": "none"}, "notes_on_the_results": {"notes": ["The conduction band comes within 0.02 eV of its bottom at Γ too.", "Electrons, whose edge lies at the zone-boundary point k = (0.5, 0, 0): 14.4 mₑ along b, 40.9 at 2° from c and 91 at 2° from the normal to the bc plane, with a harmonic mean of 28.6. Their band comes within 0.02 eV of that edge at Γ, where the gap counts as direct. Their density-of-states mass, with all bands and valleys, is 25.4 mₑ. Two bands meet at the edge, to within 5 meV.", "Holes, whose edge lies at Γ: 5.31 mₑ along b, 130 at 8° from c and 360 at 8° from the normal to the bc plane, with a harmonic mean of 15.1. Their density-of-states mass, with all bands and valleys, is 14.5 mₑ. At the edge's own wavevector, the next band lies 0.01 eV lower. Among the states within 0.1 eV of the edge, that vertical distance falls to zero.", "A check of the slopes at some points suggests that the interpolation makes the electrons about 10% too heavy."], "on_the_method": {"known_error": "We have no test on bands as narrow as its electrons' and holes', whose masses depend strongly on the functional, and whose real carriers often hop as small polarons."}}, "run_times": {"this_property": ["r²SCAN single point with band energies, 5 runs (36 atoms, 24 k-points): from 10 s (bands at 1 k-point) to 99 s (bands at 320 k-points) on 16 vCPUs (AMD EPYC), summing to 3.5 min.", "BoltzTraP2, band interpolation and Boltzmann transport (36 atoms, 29 bands, 88 irreducible k-points): 7 s on 4 vCPUs (AMD EPYC).", "Together these used 57 vCPU-minutes."]}}